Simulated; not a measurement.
{"material": "P2₁ Te₂O₅(001) on C2/m MgV₂O₆(001)", "family": "junctions of semiconductors and insulators", "design": {"substrate": "MgV2O6", "film": "Te2O5", "fit": 1}, "method": "One abrupt interface between two stoichiometric slabs in vacuum, at 0 K, with the film strained to the substrate. The bulk runs that line the slabs up are on that build too, but HSE06's edges are from an earlier one, and keep the places that they have there against the middle of r²SCAN+rVV10's gap. Indices are on the axes of each space group's standard setting. Each crystal was relaxed beforehand in r²SCAN+rVV10 in VASP. The learned potential PET-MAD ranked its faces and endings, and with D3 chose the arrangement, and but for magnetic metals and some other magnets set the film's thinning and inner displacements and each slab's far face, which DFT at first holds as they are. On earlier builds of our DFT code (PAW, 480 eV, dipole correction), r²SCAN+rVV10 first relaxed up to 6 Å on each side of the interface, and the same atoms of each slab alone, for up to three pairs of endings. The reported pair is the one that then had the highest work of separation less the cost of its two cuts, which is the potential's less what the bare slabs gain in DFT. Our DFT code's own optimiser moved every atom of the film, in the joined cell and alone, and the substrate's outer layers in the joined cell. The bare substrate stayed as it was. Band edges are those of the unstrained bulk crystals in HSE06, plus any spin–orbit shift, lined up by the atoms' potentials in each slab's middle, and followed to the interface along any field there. The spin–orbit shifts of Te₂O₅ are from r²SCAN in VASP.", "check_against_measurements": {"summary": "The valence offsets were compared with published measurements on 103 pairs, whatever face was measured, and the conduction offsets on 40, many of them derived from measured gaps. They were 0.91 and 0.93 eV off (root mean square). Half of the valence offsets were within 0.38 eV, but 19 missed by over 1 eV, and the worst by 3.9 eV. Sorted afterwards, those with a face that is said to be made neutral by a partly filled plane, or with a warning of a field, did no better than predicting no change, and those with a gap of over 6 eV were about 1.2 eV off. The work and the dipole are unchecked. About a fifth of the library was added after this comparison: most of its magnets, ordered alloys and semimetals, every crystal of over 24 atoms, and those with Pr, Nd or a noble gas.", "properties": {"valence offset": {"bar": "missed, with a mean error in a change of 0.92 eV, against a bar of 0.35 and 1.76 for predicting no change", "least_change_taken_as_resolved": "0.95 eV"}, "conduction offset": {"bar": "missed, with a mean error in a change of 0.70 eV, against a bar of 0.35 and 1.42 for predicting no change", "least_change_taken_as_resolved": "0.95 eV"}}}, "known_limit": "Our DFT code often warns that a k-mesh, which is shifted off Γ, lacks the crystal's symmetry. For 107 bulk crystals with that warning, the HSE06 gaps were within 0.1 eV of VASP's. Its effect on the slabs is untested.", "warnings": ["Nothing tests how far the two crystals would react in time, or whether this interface could be grown. Other faces, endings or oxygen contents can give very different values."], "caution": "Some of these results are doubtful; see the notes after them.", "substrate": {"formula": "MgV2O6", "space_group": "C2/m", "lattice_lengths_A": [9.242, 3.469, 6.634], "face": "(001)", "cells_in_the_ending": 1, "outer_planes_before_relaxing": "O, V at 0.5 Å, O at 0.9 Å, O at 2.0 Å", "on_the_relaxed_bare_face": "each element's outermost atom lies at a depth of 0.0 Å for O, 0.6 Å for V and 2.8 Å for Mg", "hse06_gap_eV": 3.95, "r2scan_rvv10_gap_without_spin_orbit_coupling_eV": 2.84, "spin_orbit_coupling_included": false, "bare_ionisation_energy_eV": 7.98, "bare_electron_affinity_eV": 4.03}, "film": {"formula": "Te2O5", "space_group": "P2_1", "lattice_lengths_A": [5.371, 4.681, 7.903], "face": "(001)", "cells_in_the_ending": 1, "outer_planes_before_relaxing": "O, Te at 0.8 Å, O₂ at 2.1 Å, O₂ at 3.0 Å (the cut goes through a plane of O₂, and leaves it partly filled, with O)", "on_the_relaxed_bare_face": "each element's outermost atom lies at a depth of 0.0 Å for O and 0.8 Å for Te", "note": "The lattice lengths are the unstrained crystal's, and the bare levels the strained film's.", "hse06_gap_eV": 3.33, "r2scan_rvv10_gap_without_spin_orbit_coupling_eV": 2.56, "spin_orbit_coupling_included": true, "bare_ionisation_energy_eV": 8.12, "bare_electron_affinity_eV": 4.79}, "fit": "2 cells of Te₂O₅(001) on 3 of MgV₂O₆(001), with [110] along [1-30], in 48.1 Å² and 165 atoms; the film is strained by −1.3% and −3.1% in the plane, and started at −0.6% along its normal", "values": {"valence_offset_eV": -0.01, "conduction_offset_eV": -0.63, "work_of_separation_J_per_m2": 0.94, "shortest_distance_across_A": 1.79, "interface_dipole_eV": 0.13, "alignment": "between types I and II, as the two valence edges are nearly level"}, "standard_errors": {}, "definitions": {"valence_offset_eV": "The film's valence edge less the substrate's.", "conduction_offset_eV": "The film's conduction edge less the substrate's.", "work_of_separation_J_per_m2": "The energy to part the interface into two relaxed slabs, with the film still strained.", "shortest_distance_across_A": "The shortest distance between an atom of the substrate and one of the film.", "interface_dipole_eV": "How far joining raises the film's levels against the substrate's, from where a common vacuum level puts them."}, "search": ["the learned potential PET-MAD, with D3's dispersion, relaxed 32 placings, and has a work of separation of 0.88 J/m² for this one", "MgV₂O₆ ends, before relaxing and in one cell of its face, in O, V at 0.5 Å, O at 0.9 Å, O at 2.0 Å", "Te₂O₅ ends, before relaxing and in one cell of its face, in O, Te at 0.8 Å, O₂ at 2.1 Å, O₂ at 3.0 Å (the cut goes through a plane of O₂, and leaves it partly filled, with O)", "Te₂O₅ is chiral, and the search may have laid it in either hand"], "other_endings": [], "bonding": "shortest distance across 1.79 Å (O–V, the film's atom first); contacts within 1.17 times their covalent radii and 0.7 Å of both atoms' shortest: O–V 4.2 per nm² at 1.79–1.92 Å, Te–O 2.1 per nm² at 1.99 Å", "structure": {"cell_A": [[5.203, 4.621, 0.0], [-5.203, 4.621, 0.0], [0.0, 0.0, 56.0]], "symbols": "O V O O Mg O O V O O V O O Mg O O V O O V O O Mg O O V O O V O O Mg O O V O O V O O Mg O O V O O V O O Mg O O V O O V O O Mg O O V O O V O O Mg O O V O O V O O Mg O O V O O Te O O O O Te Te O O O O Te O O Te O O O O Te Te O O O O Te O O Te O O O O Te Te O O O O Te O O Te O O O O Te Te O O O O Te O O Te O O O O Te Te O O O O Te O O Te O O O O Te Te O O O O Te O", "substrate_atoms": 81, "positions_from_the_learned_potential_A": [[0.0, 5.67, 7.25], [1.74, 5.91, 7.9], [1.74, 7.46, 8.38], [1.74, 4.99, 9.3], [-3.47, 3.94, 10.06], [0.0, 7.42, 10.77], [0.0, 4.98, 11.8], [0.0, 6.6, 12.21], [1.73, 6.85, 12.76], [-0.0, 8.28, 13.5], [-3.47, 3.93, 14.04], [-0.0, 5.56, 14.43], [-3.47, 3.1, 15.5], [0.0, 6.58, 16.17], [1.73, 5.45, 16.84], [0.0, 7.61, 17.9], [0.0, 9.24, 18.3], [0.0, 4.88, 18.83], [1.73, 6.32, 19.58], [-0.02, 6.53, 20.19], [-0.01, 8.16, 20.53], [-0.11, 5.71, 21.65], [-1.95, 4.69, 22.39], [-3.72, 3.42, 22.78], [2.23, 5.66, 23.91], [1.89, 7.24, 24.19], [0.15, 6.89, 24.83], [-3.47, 5.67, 7.25], [-1.73, 5.91, 7.9], [-1.73, 7.46, 8.38], [-1.73, 4.99, 9.3], [3.47, 3.94, 10.06], [1.74, 2.8, 10.77], [-3.47, 4.98, 11.8], [1.74, 1.97, 12.21], [-1.73, 6.85, 12.76], [1.73, 3.66, 13.5], [3.47, 3.93, 14.04], [-3.47, 5.56, 14.43], [3.47, 3.1, 15.5], [1.73, 1.96, 16.17], [-1.73, 5.45, 16.84], [1.73, 2.99, 17.9], [1.73, 4.62, 18.3], [-3.47, 4.88, 18.83], [-1.73, 6.32, 19.58], [1.73, 1.97, 20.09], [1.79, 3.59, 20.47], [-3.47, 5.75, 21.53], [0.01, 0.06, 22.26], [3.72, 3.48, 22.98], [-2.25, 5.79, 24.15], [-1.46, 7.24, 24.42], [0.56, 3.02, 25.92], [3.47, 5.67, 7.25], [0.0, 1.29, 7.9], [0.0, 2.84, 8.38], [0.0, 0.37, 9.3], [-0.0, 3.94, 10.06], [-1.73, 2.8, 10.77], [3.47, 4.98, 11.8], [-1.73, 1.97, 12.21], [0.0, 2.22, 12.76], [-1.73, 3.66, 13.5], [0.0, 3.93, 14.04], [3.47, 5.56, 14.43], [0.0, 3.1, 15.5], [-1.73, 1.96, 16.17], [0.0, 0.83, 16.84], [-1.73, 2.99, 17.9], [-1.73, 4.62, 18.3], [3.47, 4.88, 18.83], [-0.0, 1.7, 19.58], [-1.74, 2.0, 20.11], [-1.74, 3.59, 20.6], [3.57, 5.78, 21.55], [2.12, 4.53, 22.22], [0.99, 3.29, 23.15], [0.02, 0.94, 24.12], [0.03, 2.6, 24.29], [-1.53, 3.29, 23.89], [-2.83, 5.75, 48.75], [2.89, 2.63, 47.9], [-0.94, 6.61, 46.65], [1.57, 7.11, 46.48], [-2.43, 4.65, 45.71], [0.15, 4.45, 45.66], [-1.04, 5.74, 44.96], [1.55, 3.46, 44.81], [0.34, 6.76, 44.12], [-2.26, 6.95, 44.09], [-1.12, 4.77, 43.3], [1.47, 4.31, 43.14], [-2.37, 5.2, 41.9], [-2.13, 3.52, 41.08], [-0.64, 5.78, 40.97], [-0.3, 7.46, 40.16], [1.05, 6.54, 38.97], [-1.61, 7.02, 38.81], [-0.38, 4.49, 38.07], [-2.99, 4.41, 38.03], [0.97, 5.66, 37.33], [-1.66, 3.37, 37.16], [2.3, 2.11, 36.47], [-0.31, 6.81, 36.45], [0.85, 4.65, 35.7], [-1.73, 4.31, 35.56], [-0.36, 5.2, 34.31], [-0.12, 3.52, 33.5], [1.37, 5.78, 33.38], [1.7, 7.46, 32.58], [-2.15, 6.59, 31.36], [0.44, 7.03, 31.17], [1.68, 4.48, 30.45], [-0.95, 4.47, 30.41], [-2.19, 5.72, 29.69], [0.36, 3.36, 29.56], [-0.87, 6.79, 28.83], [1.7, 2.19, 28.78], [-2.16, 4.73, 28.01], [0.37, 4.42, 28.02], [-3.49, 4.93, 26.65], [-3.01, 3.27, 25.97], [2.38, 5.75, 48.75], [-2.31, 2.63, 47.9], [-0.94, 1.98, 46.65], [1.57, 2.49, 46.48], [2.77, 4.65, 45.71], [0.15, 9.07, 45.66], [-1.04, 1.12, 44.96], [-3.65, 3.46, 44.81], [0.34, 2.14, 44.12], [-2.26, 2.33, 44.09], [4.08, 4.77, 43.3], [-3.74, 4.31, 43.14], [2.84, 5.2, 41.9], [3.08, 3.52, 41.08], [-0.64, 1.16, 40.97], [-0.3, 2.84, 40.16], [1.05, 1.92, 38.97], [-1.61, 2.4, 38.81], [4.83, 4.49, 38.07], [2.21, 4.41, 38.03], [0.97, 1.04, 37.33], [3.54, 3.37, 37.16], [2.3, 6.73, 36.47], [-0.31, 2.19, 36.45], [-4.35, 4.65, 35.7], [3.47, 4.31, 35.56], [-0.36, 0.58, 34.31], [-0.12, 8.14, 33.5], [-3.84, 5.78, 33.38], [1.7, 2.84, 32.58], [-2.17, 1.96, 31.31], [0.44, 2.37, 31.2], [-3.53, 4.54, 30.4], [4.27, 4.48, 30.36], [2.96, 5.7, 29.64], [0.38, 8.01, 29.54], [-0.89, 2.16, 28.81], [1.7, 6.87, 28.76], [2.97, 4.69, 28.02], [0.34, 8.94, 27.85], [1.68, 4.57, 26.52], [3.11, 3.44, 25.86]], "relaxed_positions_A": [[0.0, 5.67, 7.25], [1.74, 5.91, 7.9], [1.74, 7.46, 8.38], [1.74, 4.99, 9.3], [-3.47, 3.94, 10.06], [0.0, 7.42, 10.77], [0.0, 4.98, 11.8], [0.0, 6.6, 12.21], [1.73, 6.85, 12.76], [0.0, 8.28, 13.5], [-3.47, 3.93, 14.04], [0.0, 5.56, 14.43], [-3.47, 3.1, 15.5], [0.0, 6.58, 16.17], [1.73, 5.45, 16.84], [-0.0, 7.61, 17.9], [0.0, 9.24, 18.3], [-0.0, 4.88, 18.83], [1.73, 6.32, 19.58], [-0.01, 6.53, 20.17], [-0.03, 8.16, 20.52], [-0.04, 5.67, 21.62], [-1.9, 4.69, 22.34], [-3.77, 3.43, 22.75], [2.08, 5.67, 23.93], [1.86, 7.28, 24.15], [0.14, 7.18, 24.88], [-3.47, 5.67, 7.25], [-1.73, 5.91, 7.9], [-1.73, 7.46, 8.38], [-1.73, 4.99, 9.3], [3.47, 3.94, 10.06], [1.74, 2.8, 10.77], [-3.47, 4.98, 11.8], [1.74, 1.97, 12.21], [-1.73, 6.85, 12.76], [1.73, 3.66, 13.5], [3.47, 3.93, 14.04], [-3.47, 5.56, 14.43], [3.47, 3.1, 15.5], [1.73, 1.96, 16.17], [-1.73, 5.45, 16.84], [1.73, 2.99, 17.9], [1.73, 4.62, 18.3], [-3.47, 4.88, 18.83], [-1.73, 6.32, 19.58], [1.74, 1.98, 20.09], [1.76, 3.6, 20.48], [-3.49, 5.77, 21.54], [-0.02, 0.08, 22.24], [3.67, 3.53, 22.96], [-2.07, 5.77, 24.13], [-1.5, 7.31, 24.4], [0.35, 3.1, 25.92], [3.47, 5.67, 7.25], [0.0, 1.29, 7.9], [0.0, 2.84, 8.38], [0.0, 0.37, 9.3], [-0.0, 3.94, 10.06], [-1.73, 2.8, 10.77], [3.47, 4.98, 11.8], [-1.73, 1.97, 12.21], [0.0, 2.22, 12.76], [-1.73, 3.66, 13.5], [0.0, 3.93, 14.04], [3.47, 5.56, 14.43], [0.0, 3.1, 15.5], [-1.73, 1.96, 16.17], [-0.0, 0.83, 16.84], [-1.73, 2.99, 17.9], [-1.73, 4.62, 18.3], [3.47, 4.88, 18.83], [-0.0, 1.7, 19.58], [-1.73, 2.0, 20.09], [-1.74, 3.6, 20.57], [3.54, 5.77, 21.53], [1.98, 4.61, 22.2], [1.04, 3.25, 23.25], [0.05, 0.91, 24.16], [-0.03, 2.58, 24.28], [-1.55, 3.2, 23.71], [-2.87, 5.55, 48.71], [2.8, 2.48, 47.95], [-1.04, 6.56, 46.66], [1.49, 7.03, 46.53], [-2.43, 4.51, 45.74], [0.17, 4.45, 45.71], [-1.08, 5.66, 45.01], [1.49, 3.37, 44.88], [0.22, 6.76, 44.18], [-2.37, 6.8, 44.15], [-1.17, 4.7, 43.35], [1.44, 4.23, 43.22], [-2.43, 5.16, 41.98], [-2.16, 3.52, 41.11], [-0.68, 5.84, 41.06], [-0.39, 7.48, 40.21], [1.0, 6.55, 39.01], [-1.6, 7.02, 38.8], [-0.41, 4.52, 38.06], [-3.01, 4.43, 38.03], [0.95, 5.69, 37.36], [-1.68, 3.38, 37.15], [2.28, 2.12, 36.49], [-0.32, 6.83, 36.45], [0.87, 4.72, 35.7], [-1.73, 4.25, 35.5], [-0.35, 5.18, 34.31], [-0.07, 3.53, 33.46], [1.41, 5.83, 33.37], [1.7, 7.46, 32.49], [-2.18, 6.57, 31.31], [0.41, 7.03, 31.13], [1.65, 4.46, 30.42], [-0.98, 4.47, 30.39], [-2.23, 5.71, 29.66], [0.32, 3.34, 29.57], [-0.94, 6.81, 28.78], [1.65, 2.18, 28.78], [-2.21, 4.75, 27.98], [0.35, 4.41, 28.05], [-3.52, 4.92, 26.61], [-2.91, 3.33, 25.9], [2.34, 5.55, 48.71], [-2.4, 2.47, 47.95], [-1.04, 1.94, 46.66], [1.49, 2.41, 46.53], [2.78, 4.51, 45.74], [0.17, 9.07, 45.71], [-1.08, 1.04, 45.01], [-3.71, 3.37, 44.88], [0.22, 2.14, 44.18], [-2.37, 2.18, 44.15], [4.04, 4.7, 43.35], [-3.77, 4.23, 43.22], [2.77, 5.16, 41.99], [3.04, 3.52, 41.11], [-0.68, 1.21, 41.06], [-0.39, 2.86, 40.21], [1.0, 1.93, 39.02], [-1.6, 2.4, 38.8], [4.79, 4.52, 38.06], [2.19, 4.43, 38.02], [0.95, 1.07, 37.36], [3.52, 3.38, 37.15], [2.28, 6.74, 36.49], [-0.32, 2.21, 36.45], [-4.34, 4.71, 35.71], [3.47, 4.24, 35.49], [-0.34, 0.54, 34.3], [-0.05, 8.15, 33.44], [-3.77, 5.85, 33.43], [1.69, 2.87, 32.56], [-2.2, 1.92, 31.24], [0.41, 2.37, 31.21], [-3.57, 4.51, 30.33], [4.26, 4.49, 30.29], [2.93, 5.66, 29.58], [0.34, 7.99, 29.48], [-0.94, 2.17, 28.8], [1.67, 6.84, 28.73], [2.93, 4.69, 27.96], [0.31, 8.88, 27.78], [1.55, 4.58, 26.51], [2.9, 3.37, 25.85]], "largest_force_eV_per_A": 0.021}, "notes_on_the_results": {"warnings": ["Te₂O₅'s bare levels, and so the dipole, are those of its partly filled plane, and may be far from a real surface's. So may the line-up, where the crystals hardly bond.", "The joined cell has rearranged, moving an atom of O in MgV₂O₆ by 1.7 Å, and another search could end elsewhere.", "The crystals have begun to react or mix, and the values include that. These atoms have lost at least half of their shortest bonds to their own crystal, and are bonded to the other: 1 O of MgV₂O₆ (from V to Te).", "The film is thin, and has vacuum above it, so one under an electrode could keep more polarisation. Where the cell is wide enough, it may have lost its field by splitting into columns that are polarised in opposite directions, in a pattern that depends on the cell and can differ between the joined cell and the film alone. The comparison with measurements had nearly rigid films, and doesn't test a freed one."]}, "run_times": ["structure search with the learned potential PET-MAD and D3 (165 atoms): 615 s on 16 vCPUs (AMD EPYC).", "r²SCAN+rVV10 potentials and edges of a bulk crystal in our DFT code, 2 runs (9 to 14 atoms): 6 to 13 s each on 16 vCPUs (AMD EPYC).", "HSE06 band edges of a bulk crystal in our DFT code, 2 runs (9 to 14 atoms): 11 to 17 s each on 16 vCPUs (AMD EPYC, Intel Xeon).", "r²SCAN+rVV10 relaxation of a slab in our DFT code, 3 runs (81 to 165 atoms): 32 to 379 s each on 16 vCPUs (AMD EPYC, Intel Xeon).", "r²SCAN+rVV10 single point of a slab in our DFT code, 3 runs (81 to 165 atoms): 21 to 232 s each on 16 vCPUs (AMD EPYC).", "r²SCAN+rVV10 single point of a slab in our DFT code, 2 runs (165 atoms): 147 to 153 s each on 16 vCPUs (AMD EPYC).", "r²SCAN+rVV10 single point of a slab in our DFT code, 3 runs (81 to 84 atoms): 48 to 94 s each on 8 vCPUs (AMD EPYC).", "potentials and band edges of a bulk crystal in our DFT code, in r²SCAN+rVV10, 2 runs (9 to 14 atoms): 7 to 8 s each on 16 vCPUs (AMD EPYC, Intel Xeon).", "r²SCAN+rVV10 relaxation of a slab in our DFT code, by its own optimiser (165 atoms): 81 s on 32 vCPUs (AMD EPYC).", "r²SCAN+rVV10 relaxation of a slab in our DFT code, by its own optimiser (84 atoms): 99 s on 16 vCPUs (Intel Xeon).", "HSE06 band edges of MgV₂O₆, at listed points and over the zone, in our DFT code (9 atoms): 16 s on 16 vCPUs (AMD EPYC).", "HSE06 band edges of Te₂O₅, at listed points and over the zone, in our DFT code (14 atoms): 19 s on 16 vCPUs (AMD EPYC)."]}